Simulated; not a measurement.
{"formula": "Tc2Ru5Ir", "space_group": "Amm2", "property": "Bader charges", "method": {"name": "r²SCAN, with Bader's analysis of the density", "program": "our DFT code", "known_error": "In our tests on over 100 crystals, our DFT code's and VASP's mean charges of an element differed by 0.01 e in the median, and by about 0.3 e at most, in perchlorates, where our DFT code's match a calculation with all the electrons."}, "notes": ["Sites are numbered by element in the order of the structure's list, and are given only where an element's atoms differ by 0.05 e or more.", "A Bader charge is not an oxidation state: in a salt it's usually smaller, and in an alloy it also counts how the atoms share the space.", "Our own script averages the atoms' charges, and gives any maximum of the density on a bond between two like atoms of a non-metal or metalloid to those atoms.", "Electrons between the atoms, as in an electride, count as an atom's unless the density has a maximum there.", "The values leave out spin–orbit coupling."], "structure": {"cell": {"a": 4.292, "b": 5.437, "c": 9.399}, "sites": [["Tc", "2a", 0, 0, 0], ["Tc", "2b", 0.5, 0, 0.3308], ["Ru", "2a", 0, 0, 0.4976], ["Ru", "4d", 0, 0.2476, 0.2478], ["Ru", "4e", 0.5, 0.2481, 0.0817], ["Ir", "2b", 0.5, 0, 0.8317]], "relaxed_in": "r²SCAN", "starting_structure": "a guess, made by putting other elements into another crystal's structure, and relaxing or resizing it with learned potentials"}, "values": {"mean_charges_e": {"Tc": 0.45, "Ru": -0.06, "Ir": -0.57}, "charges_of_unlike_sites_e": {"Ru1": -0.12, "Ru2": -0.05, "Ru3": -0.05}, "mean_basin_volumes_Å3": {"Tc": 12.9, "Ru": 13.6, "Ir": 15.7}}, "ground_state": {"method": "r²SCAN", "program": "our DFT code", "energy_above_hull_meV_per_atom": 0, "magnetic_order": "none"}, "run_times": {"this_property": ["Our DFT code, r²SCAN single point with Bader charges (8 atoms, 864 k-points): 83 s on 4 vCPUs (Intel Xeon)."]}}